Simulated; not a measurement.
{"formula": "Ra4Cu2Sc2O9", "space_group": "Fmmm", "property": "band gap", "method": {"name": "HSE06, without phonons or spin–orbit coupling, but for the values that name the coupling", "program": "dft", "known_error": "We have no test on such magnets, and in our tests on 44 magnetic insulators of 3d metals HSE06 missed the measured gap by 0.7 eV on average."}, "notes": ["Whether the gap is direct is judged in the zone of the magnetic cell, which is twice as large as the crystal's primitive cell and folds its bands.", "That is with the moments along c, and is only an estimate, since a magnet's band edges may be other states in the two methods.", "The remaining notes are on the crystal's structure and ground state.", "Nearly all the compounds of Ra from which the hull is built are copies of like elements' compounds, so a missing competing phase is likelier than usual.", "r²SCAN can choose the wrong magnetic order, or give one to a crystal that really has none."], "structure": {"cell": {"a": 8.414, "b": 8.449, "c": 15.95}, "sites": [["Ra", "16n", 0.2472, 0, 0.1299], ["Cu", "8h", 0, 0.2247, 0], ["Sc", "8c", 0, 0.25, 0.25], ["O", "4a", 0, 0, 0], ["O", "8f", 0.25, 0.25, 0.25], ["O", "8i", 0, 0, 0.2459], ["O", "16m", 0, 0.2363, 0.3885]], "relaxed_in": "r²SCAN", "starting_structure": "a guess, made by putting other elements into another crystal's structure, with its cell estimated from like compounds, by learned potentials and a fit to DFT's volumes"}, "values": {"band_gap_eV": 2.31, "gap_type": "indirect", "least_direct_gap_eV": 2.36, "band_gap_with_spin_orbit_eV": 2.27, "sizes_of_the_largest_moments_within_atomic_spheres_μB": {"Cu": 0.54}}, "ground_state": {"method": "r²SCAN", "program": "dft", "energy_above_hull_meV_per_atom": 0, "band_gap_eV": 0.82, "band_gap_with_spin_orbit_eV": 0.78, "magnetic_order": "antiferromagnetic"}, "notes_on_the_results": {"notes": ["The gap with spin–orbit coupling is HSE06's, less the 0.04 eV that the coupling takes from the gap in r²SCAN on this structure."]}, "run_times": {"this_property": ["HSE06 single point with band energies (34 atoms, 8 k-points, bands at 3 k-points, spin-polarised): 1.8 min on 32 vCPUs (Intel Xeon)."]}}